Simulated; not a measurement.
{"formula": "Al2SiO", "space_group": "I-42d", "property": "Bader charges", "method": {"name": "r²SCAN, with Bader's analysis of the density", "program": "our DFT code", "known_error": "In our tests on over 100 crystals, our DFT code's and VASP's mean charges of an element differed by 0.01 e in the median, and by about 0.3 e at most, in perchlorates, where our DFT code's match a calculation with all the electrons."}, "notes": ["A Bader charge is not an oxidation state: in a salt it's usually smaller, and in an alloy it also counts how the atoms share the space.", "Our own script averages the atoms' charges, and gives any maximum of the density on a bond between two like atoms of a non-metal or metalloid to those atoms.", "Electrons between the atoms, as in an electride, count as an atom's unless the density has a maximum there."], "caution": "The crystal's structure or ground state is in some doubt; see the notes after the results.", "values": {"mean_charges_e": {"Al": 2.11, "Si": -2.3, "O": -1.92}, "mean_basin_volumes_Å3": {"Al": 6.5, "Si": 33.1, "O": 15.9}}, "structure": {"cell": {"a": 4.881, "c": 10.397}, "sites": [["Al", "8d", 0.3343, 0.25, 0.125], ["Si", "4a", 0, 0, 0], ["O", "4b", 0, 0, 0.5]], "relaxed_in": "r²SCAN", "starting_structure": "a guess, made by putting other elements into a known structure and scaling its cell"}, "ground_state": {"method": "r²SCAN", "program": "our DFT code", "energy_above_hull_meV_per_atom": 430, "magnetic_order": "none"}, "notes_on_the_results": {"notes": ["The remaining notes are on the crystal's structure and ground state.", "The crystal's relaxation moved far from the starting structure.", "The ground state's bands, in r²SCAN, touch or overlap only slightly, and that functional can close a real gap."]}, "run_times": {"this_property": ["Our DFT code, r²SCAN single point with Bader charges (8 atoms, 800 k-points): 20 s on 4 vCPUs (AMD EPYC)."]}}